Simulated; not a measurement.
{"material": "amorphous As₂₃Ge₁₄Te₅₁Se₁₂", "family": "chalcogenide glasses", "design": {"Ge": 14, "As": 23, "Sb": 0, "Si": 0, "Ga": 0, "chalcogens": {"Te": 81, "Se": 19}}, "nominal_atomic_percent": {"As": 23, "Ge": 14, "Te": 51.03, "Se": 11.97}, "method": "One small cell of this glass, which a learned potential quenched from the melt. r²SCAN-D3 in the DFT code relaxed the atoms without spin, in a cell whose volume the potential had set, and HSE06 was run on the result. A gap lies between a cell's highest filled and lowest empty levels at Γ. The gap without tail states leaves about four orbitals per hundred atoms out of each band. The formation energy is from the elements' crystals, with no correction. The quench is many orders of magnitude faster than any real melt's, and the glass has no hydrogen or pores, so a deposited film may be denser or lighter. This composition may crystallise or unmix when it is really melted. In tests r²SCAN-D3 lowered the potential's resting cells by 20 to 75 meV/atom, so the potential's structures are approximate.", "check_against_measurements": "None of these values has been checked against measurements.", "atoms_in_the_cell": {"As": 18, "Ge": 11, "Se": 9, "Te": 40}, "shows_crystalline_order": false, "formation_energy_ev_per_atom": 0.048, "r2scan_gap_ev": 0.797, "r2scan_gap_without_tail_states_ev": 1.138, "hse06_gap_ev": 1.111, "hse06_gap_without_tail_states_ev": 1.497, "relaxation": {"converged": true, "steps": 36, "energy_change_ev": -3.152, "largest_force_left_ev_per_angstrom": 0.048}, "structure_from_the_learned_potential": {"cubic_cell_side_angstrom": 13.749, "positions_angstrom": {"As": [[7.622, 2.323, 10.102], [6.661, 12.435, 5.42], [2.392, 1.736, 4.638], [10.027, 2.136, 10.846], [7.844, 2.338, 7.628], [7.026, 6.856, 6.829], [10.162, 4.835, 1.483], [1.289, 8.442, 0.497], [0.369, 6.325, 1.485], [12.046, 13.253, 1.604], [7.838, 4.809, 9.978], [7.378, 10.055, 4.971], [0.16, 5.117, 13.071], [3.367, 13.327, 9.748], [6.721, 2.438, 13.439], [0.067, 1.28, 1.371], [12.271, 5.97, 7.367], [9.156, 4.442, 7.864]], "Ge": [[2.028, 7.884, 7.463], [4.117, 6.511, 4.194], [8.196, 11.049, 8.357], [4.918, 2.949, 2.519], [13.434, 9.63, 5.993], [1.418, 12.968, 6.679], [11.044, 3.23, 8.87], [9.587, 0.602, 7.396], [0.469, 12.397, 12.283], [6.653, 10.901, 0.39], [9.172, 8.386, 13.402]], "Se": [[6.355, 12.471, 7.83], [12.972, 4.568, 9.213], [9.216, 9.937, 6.5], [8.873, 10.307, 1.027], [11.698, 1.673, 7.194], [7.057, 3.643, 1.749], [0.871, 10.384, 11.059], [2.032, 9.346, 5.567], [2.527, 11.618, 8.273]], "Te": [[11.232, 7.133, 0.824], [9.832, 4.532, 11.922], [4.024, 11.434, 11.499], [6.663, 5.779, 4.449], [13.111, 8.793, 12.446], [0.175, 5.353, 5.387], [2.42, 6.8, 11.212], [3.791, 8.359, 9.344], [10.058, 7.046, 4.959], [10.137, 1.315, 2.033], [1.108, 0.596, 10.677], [5.489, 8.968, 6.479], [1.932, 12.322, 0.736], [13.234, 8.277, 8.349], [5.159, 8.654, 0.34], [9.074, 13.424, 5.012], [9.901, 12.704, 9.406], [0.344, 10.366, 2.064], [10.905, 4.581, 4.029], [3.608, 4.305, 11.017], [5.154, 2.098, 4.928], [4.515, 1.002, 0.644], [7.47, 9.047, 9.893], [8.55, 0.523, 13.6], [5.671, 12.564, 2.162], [10.015, 8.978, 11.003], [5.5, 5.254, 8.282], [2.718, 5.436, 6.655], [6.652, 12.214, 11.839], [11.693, 12.736, 12.803], [12.181, 3.295, 0.305], [3.1, 4.879, 2.342], [12.116, 8.711, 3.927], [7.129, 6.788, 13.196], [2.129, 3.313, 13.204], [2.65, 12.871, 4.405], [12.739, 12.117, 6.317], [1.753, 1.724, 7.204], [4.053, 8.939, 2.995], [13.378, 1.906, 3.842]]}}, "structure_relaxed_by_dft": {"cubic_cell_side_angstrom": 13.749, "positions_angstrom": {"As": [[7.47, 2.518, 10.277], [6.988, 12.294, 5.4], [2.719, 1.204, 4.301], [9.822, 2.61, 11.104], [7.75, 2.076, 7.858], [6.87, 6.627, 6.696], [9.572, 4.849, 1.789], [1.183, 8.624, 0.839], [0.563, 6.38, 1.739], [12.832, 13.652, 1.422], [7.651, 4.94, 9.71], [7.759, 9.878, 5.074], [13.65, 5.439, 13.245], [3.71, 13.047, 9.352], [7.271, 2.393, 13.601], [0.051, 2.211, 1.886], [11.945, 6.207, 7.401], [8.902, 4.265, 7.611]], "Ge": [[1.973, 7.694, 7.524], [3.852, 6.804, 3.978], [8.373, 10.845, 8.525], [5.209, 3.331, 2.275], [13.293, 9.524, 5.868], [1.593, 12.598, 6.471], [10.768, 3.423, 8.969], [9.634, 0.459, 7.741], [0.888, 12.51, 12.246], [6.607, 11.296, 0.325], [9.038, 8.52, 13.52]], "Se": [[6.588, 12.252, 7.751], [12.551, 4.97, 9.332], [9.49, 9.791, 6.693], [8.697, 10.469, 1.101], [11.737, 1.585, 7.79], [7.776, 2.872, 2.152], [0.74, 10.443, 11.031], [1.898, 9.058, 5.527], [2.525, 11.288, 8.221]], "Te": [[10.984, 7.338, 1.036], [9.565, 4.966, 12.224], [4.356, 11.213, 11.103], [6.326, 5.428, 4.388], [13.153, 8.979, 12.65], [13.603, 5.338, 5.525], [2.648, 6.696, 11.408], [3.641, 8.302, 9.487], [8.431, 6.826, 3.197], [10.325, 0.722, 2.046], [1.741, 0.559, 10.52], [5.606, 8.937, 6.356], [2.032, 12.343, 0.781], [13.233, 8.336, 8.36], [5.04, 9.042, 0.216], [9.354, 13.438, 5.253], [10.104, 12.434, 9.608], [13.742, 10.276, 2.519], [10.666, 4.374, 4.191], [3.796, 4.136, 11.361], [5.157, 1.997, 4.604], [4.872, 1.143, 0.471], [7.479, 8.861, 9.967], [8.907, 0.334, 13.346], [5.912, 13.038, 2.218], [9.984, 8.942, 11.12], [5.375, 5.102, 8.219], [2.103, 5.131, 7.087], [6.79, 12.418, 11.726], [12.274, 13.469, 12.638], [12.112, 3.436, 0.266], [3.063, 5.421, 1.774], [11.897, 8.579, 3.86], [6.92, 6.989, 13.176], [1.294, 3.296, 12.495], [3.062, 12.316, 4.377], [12.844, 12.076, 6.127], [1.964, 1.386, 6.853], [5.053, 9.069, 3.019], [12.298, 2.074, 4.116]]}}, "run_times": ["a learned potential's quench at 0.5 K/ps in LAMMPS, 4 melts to a run, 4 runs (400 atoms): 4,357 to 7,853 s each on 4 vCPUs (AMD EPYC, Intel Xeon).", "a learned potential's quench of 6 small cells in LAMMPS (78 atoms): 169 s on 4 vCPUs (Intel Xeon).", "r²SCAN-D3 relaxation, 6 runs (78 to 80 atoms): 135 to 818 s each on 16 vCPUs (AMD EPYC, Intel Xeon).", "r²SCAN-D3 single point, 6 runs (78 to 80 atoms): 13 to 39 s each on 16 vCPUs (AMD EPYC, Intel Xeon).", "HSE06 single point, 6 runs (78 to 80 atoms): 33 to 87 s each on 16 vCPUs (AMD EPYC, Intel Xeon)."]}